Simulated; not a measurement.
{"material": "I4/mmm Mn₃Ga(112) on P6₃/mmc SrAgP(10-12)", "family": "metals on semiconductors and insulators", "design": {"substrate": "SrAgP", "film": "Mn3Ga", "fit": 1}, "method": "One abrupt interface between two stoichiometric slabs in vacuum, at 0 K, with the film strained to the substrate. Indices are on the axes of each space group's standard setting. Each crystal was relaxed beforehand in r²SCAN+rVV10 in VASP. The learned potential PET-MAD ranked its faces and endings, and with D3 chose the arrangement, and but for magnetic metals and some other magnets set the film's thinning and inner displacements and each slab's far face, which DFT holds as they are. r²SCAN+rVV10 in our DFT code (PAW, 480 eV, dipole correction) relaxed up to 6 Å on each side of the interface, and the same atoms of each slab alone, for up to three pairs of endings. The values are those of the pair with the highest work of separation less the cost of its two cuts, which is the potential's less what the bare slabs gain in DFT. Band edges are those of the unstrained bulk crystals in HSE06, plus any spin–orbit shift from r²SCAN in VASP, lined up by the atoms' potentials in each slab's middle, and followed to the interface along any field there.", "check_against_measurements": {"summary": "The barriers were compared with published measurements on 249 pairs, whatever face was measured and with a pair's two barriers related by its measured gap, and were 0.45 eV off for electrons and 0.53 for holes (root mean square), with the largest misses on wide gaps. Their differences between two substrates under one metal beat predicting none, though for electrons only narrowly without the gaps of over 5 eV, but those between two metals on one substrate didn't: they were 0.44 eV off against 0.38, though 70% of those measured at 0.2 eV or more had the right sign. The works were compared with those of 62 pairs, mostly from liquid drops on ceramics or glass and then raised by 28% (the median by which the solid metals' calculated surface energies exceed their liquids' measured surface tensions), and were 0.76 J/m² too high on average, most of all on nitrides, SiC and diamond, and their differences were worse than predicting none (1.04 against 0.54 J/m²). The dipole is unchecked. Where two metals' barriers were calculated to differ by 0.65 eV or more, the measured difference was typically a third of that, so a ranking of metals is the calculation's, and may not hold in real contacts. The 25 electron barriers that were calculated at 0.6 eV or less, with 1.5 eV or more for holes, were 0.5 eV too low on average. About a fifth of the library was added after this comparison: most of its magnets, ordered alloys and semimetals, every crystal of over 24 atoms, and those with Pr, Nd or a noble gas. Eleven electron barriers with those metals, seven of them Cr's, were then 0.77 eV off, or 0.43 without Cr on BN, which was 2.2 eV too low. Three more were stopped unfinished.", "properties": {"electron barrier": {"bar": "missed, with an error in a change of substrate of 0.63 eV, against a bar of 0.40 and 1.31 for predicting no change", "least_change_taken_as_resolved": "0.65 eV"}, "hole barrier": {"bar": "missed, with an error in a change of substrate of 0.80 eV, against a bar of 0.40 and 1.71 for predicting no change", "least_change_taken_as_resolved": "0.8 eV"}}, "failed": {"a barrier's change between two metals on one substrate": "an error of 0.44 eV, against a bar of 0.40 and 0.38 for predicting no change", "work of separation": "an error in a change of 1.04 J/m², against a bar of 0.45 and 0.54 for predicting no change"}}, "known_limit": "Against measurements of liquid metals on crystals with a gap, this method's works of separation did worse than predicting no change. They are those of ideal, clean faces, and can be many times the measured ones, above all on diamond, SiC and nitrides.", "warnings": ["r²SCAN often makes a magnetic metal's moments too large, as it may Mn₃Ga's.", "Nothing tests how far the two crystals would react in time, or whether this interface could be grown. Other faces, endings or oxygen contents can give very different values."], "caution": "Some of these results are doubtful; see the notes after them.", "substrate": {"formula": "SrAgP", "space_group": "P6_3/mmc", "lattice_lengths_A": [4.394, 4.394, 8.251], "face": "(10-12)", "cells_in_the_ending": 1, "outer_planes_before_relaxing": "AgP, Sr₂ at 0.5 Å, AgP at 0.9 Å, AgP at 2.8 Å", "on_the_relaxed_bare_face": "each element's outermost atom lies at a depth of 0.0 Å for Ag, 0.1 Å for P and 0.2 Å for Sr", "hse06_gap_eV": 0.94, "r2scan_rvv10_gap_without_spin_orbit_coupling_eV": 0.6, "spin_orbit_coupling_included": true, "bare_ionisation_energy_eV": 3.3, "bare_electron_affinity_eV": 2.36}, "film": {"formula": "Mn3Ga", "space_group": "I4/mmm", "lattice_lengths_A": [3.802, 3.802, 7.279], "face": "(112)", "cells_in_the_ending": 1, "outer_planes_before_relaxing": "Mn₃Ga, Mn₃Ga at 2.2 Å", "on_the_relaxed_bare_face": "each element's outermost atom lies at a depth of 0.0 Å for Ga and 0.0 Å for Mn", "note": "The lattice lengths are the unstrained crystal's, and the bare levels the strained film's.", "bare_work_function_eV": 4.62}, "fit": "2 cells of Mn₃Ga(112) on 1 of SrAgP(10-12), with [11-1] along [1-210], in 49.3 Å² and 96 atoms; the film is strained by +4.4% and −2.9% in the plane and −0.8% along its normal", "values": {"electron_barrier_eV": 0.82, "hole_barrier_eV": 0.13, "work_of_separation_J_per_m2": 1.82, "shortest_distance_across_A": 2.5, "interface_dipole_eV": 1.45}, "standard_errors": {"electron_barrier_eV": 0.2, "hole_barrier_eV": 0.2, "interface_dipole_eV": 0.2}, "definitions": {"electron_barrier_eV": "The substrate's conduction edge less the Fermi level.", "hole_barrier_eV": "The Fermi level less the substrate's valence edge.", "work_of_separation_J_per_m2": "The energy to part the interface into two relaxed slabs, with the film still strained.", "shortest_distance_across_A": "The shortest distance between an atom of the substrate and one of the film.", "interface_dipole_eV": "How far joining raises the film's levels against the substrate's, from where a common vacuum level puts them.", "standard_errors": "Rough allowances for tied endings, a field in a slab, charge in r²SCAN's bands or a semimetal's gap on the k-mesh. They aren't statistical, and leave out the method's own error."}, "search": ["the learned potential PET-MAD, with D3's dispersion, relaxed 32 placings, and has a work of separation of 2.55 J/m² for this one", "SrAgP ends, before relaxing and in one cell of its face, in AgP, Sr₂ at 0.5 Å, AgP at 0.9 Å, AgP at 2.8 Å", "Mn₃Ga ends, before relaxing and in one cell of its face, in Mn₃Ga, Mn₃Ga at 2.2 Å", "the potential has no spin, and was given V in place of Mn", "in the search, magnetic Mn₃Ga kept its bulk's structure throughout"], "other_endings": [], "bonding": "shortest distance across 2.50 Å (Mn–P, the film's atom first); contacts within 1.17 times their covalent radii and 0.7 Å of both atoms' shortest: Mn–P 6.1 per nm² at 2.50–2.53 Å, Mn–Ag 10.1 per nm² at 2.61–3.08 Å, Ga–Sr 4.1 per nm² at 3.14–3.24 Å, Mn–Sr 2.0 per nm² at 3.15 Å", "magnetism": ["bulk Mn₃Ga is ferrimagnetic, with 3.7 µB on Mn (opposed) and 2.9 µB on Mn and 2.0 µB for each formula unit, which came lowest from 10 collinear starts in VASP's r²SCAN before it was relaxed, by 82 meV for each magnetic atom; longer and non-collinear orders weren't tried, and the real crystal's may differ", "in our DFT code's spheres, which differ from VASP's, its magnetic atoms nearest the interface have 3.5 to 3.7 µB on Mn, against 3.8 µB on Mn at the bare face; inside the slab they have 2.9 to 3.6 µB on Mn", "with spins started as in the bulk, the joined cell has 31.6 µB, and its parts 33.5"], "moments_of_the_structures_atoms_bohr_magnetons": [0.0, 0.0, 0.0, 0.0, 0.0, 0.0, 0.0, 0.0, 0.0, 0.0, 0.0, 0.0, 0.0, 0.0, 0.0, 0.0, 0.0, 0.0, 0.0, 0.0, -0.0, 0.0, 0.0, 0.0, -0.0, 0.0, 0.0, 0.0, 0.0, -0.0, 0.0, 0.0, -0.0, 0.0, 0.0, 0.0, 0.0, -0.0, -0.0, 0.0, -0.0, 0.0, 0.0, -0.0, -0.01, 0.01, -0.0, -0.04, -3.77, 3.74, 3.74, -0.09, -3.57, 2.93, 2.93, -0.09, -3.61, 2.9, 2.89, -0.09, -3.61, 2.97, 2.91, -0.09, -3.64, 2.94, 2.93, -0.09, -3.57, 3.48, 3.65, -0.1, -3.77, 3.74, 3.74, -0.09, -3.57, 2.94, 2.93, -0.09, -3.62, 2.9, 2.9, -0.09, -3.62, 2.94, 2.97, -0.09, -3.62, 3.05, 2.97, -0.09, -3.72, 3.52, 3.55, -0.07], "structure": {"cell_A": [[4.394, 0.0, 0.0], [0.0, 11.225, 0.0], [0.0, 0.0, 48.0]], "symbols": "Ag P Sr Sr Ag P Ag P Sr Sr Ag P Ag P Sr Sr Ag P Ag P Sr Sr Ag P Ag P Sr Sr Ag P Ag P Sr Sr Ag P Ag P Sr Sr Ag P Ag P Sr Sr Ag P Mn Mn Mn Ga Mn Mn Mn Ga Mn Mn Mn Ga Mn Mn Mn Ga Mn Mn Mn Ga Mn Mn Mn Ga Mn Mn Mn Ga Mn Mn Mn Ga Mn Mn Mn Ga Mn Mn Mn Ga Mn Mn Mn Ga Mn Mn Mn Ga", "substrate_atoms": 48, "positions_from_the_learned_potential_A": [[2.2, 1.33, 7.35], [0.0, 6.69, 7.37], [2.2, 4.59, 7.51], [4.39, 9.91, 7.76], [2.2, 7.66, 8.0], [0.0, 1.97, 7.99], [0.0, 3.76, 9.86], [2.2, 9.41, 9.95], [4.39, 6.97, 10.42], [2.2, 1.39, 10.48], [0.0, 10.21, 10.92], [2.2, 4.55, 10.89], [2.2, 6.31, 12.75], [4.39, 0.7, 12.75], [2.2, 9.55, 13.22], [4.39, 3.94, 13.22], [2.2, 1.56, 13.68], [0.0, 7.17, 13.68], [4.39, 8.89, 15.55], [2.2, 3.28, 15.55], [4.39, 0.91, 16.01], [2.2, 6.52, 16.01], [0.0, 4.14, 16.48], [2.2, 9.75, 16.48], [2.2, 0.25, 18.34], [4.39, 5.86, 18.34], [2.2, 3.49, 18.81], [4.39, 9.1, 18.81], [2.2, 6.72, 19.28], [0.0, 1.11, 19.28], [4.39, 2.83, 21.14], [2.2, 8.44, 21.14], [4.39, 6.07, 21.61], [2.2, 0.45, 21.61], [0.0, 9.3, 22.07], [2.2, 3.69, 22.07], [2.19, 5.45, 23.92], [0.01, 10.99, 23.9], [2.24, 8.63, 24.53], [4.35, 3.05, 24.36], [2.24, 0.64, 24.78], [0.02, 6.39, 24.98], [0.1, 7.69, 27.38], [2.03, 2.41, 26.51], [0.19, 11.11, 27.05], [2.17, 5.42, 27.04], [4.15, 3.0, 27.64], [2.42, 9.04, 27.99], [1.87, 0.56, 40.65], [4.07, 1.97, 40.65], [4.07, 10.38, 40.65], [1.87, 3.37, 40.65], [3.42, 3.37, 38.51], [1.23, 10.38, 38.51], [1.23, 1.97, 38.51], [3.42, 0.56, 38.51], [0.58, 0.56, 36.36], [2.78, 1.97, 36.36], [2.78, 10.38, 36.36], [0.58, 3.37, 36.36], [2.13, 3.37, 34.22], [4.33, 10.38, 34.22], [4.33, 1.97, 34.22], [2.13, 0.56, 34.22], [3.68, 0.56, 32.07], [1.49, 1.97, 32.07], [1.49, 10.38, 32.07], [3.68, 3.37, 32.07], [0.84, 3.37, 29.93], [3.04, 10.38, 29.93], [3.04, 1.97, 29.93], [0.84, 0.56, 29.93], [1.87, 6.18, 40.65], [4.07, 7.58, 40.65], [4.07, 4.77, 40.65], [1.87, 8.98, 40.65], [3.42, 8.98, 38.51], [1.23, 4.77, 38.51], [1.23, 7.58, 38.51], [3.42, 6.18, 38.51], [0.58, 6.18, 36.36], [2.78, 7.58, 36.36], [2.78, 4.77, 36.36], [0.58, 8.98, 36.36], [2.13, 8.98, 34.22], [4.33, 4.77, 34.22], [4.33, 7.58, 34.22], [2.13, 6.18, 34.22], [3.68, 6.18, 32.07], [1.49, 7.58, 32.07], [1.49, 4.77, 32.07], [3.68, 8.98, 32.07], [0.84, 8.98, 29.93], [3.04, 4.77, 29.93], [3.04, 7.58, 29.93], [0.84, 6.18, 29.93]], "relaxed_positions_A": [[2.2, 1.33, 7.35], [0.0, 6.69, 7.37], [2.2, 4.59, 7.51], [4.39, 9.91, 7.76], [2.2, 7.66, 8.0], [0.0, 1.97, 7.99], [0.0, 3.76, 9.86], [2.2, 9.41, 9.95], [4.39, 6.97, 10.42], [2.2, 1.39, 10.48], [0.0, 10.21, 10.92], [2.2, 4.55, 10.89], [2.2, 6.31, 12.75], [4.39, 0.7, 12.75], [2.2, 9.55, 13.22], [4.39, 3.94, 13.22], [2.2, 1.56, 13.68], [0.0, 7.17, 13.68], [4.39, 8.89, 15.55], [2.2, 3.28, 15.55], [4.39, 0.91, 16.01], [2.2, 6.52, 16.01], [0.0, 4.14, 16.48], [2.2, 9.75, 16.48], [2.2, 0.25, 18.34], [4.39, 5.86, 18.34], [2.2, 3.49, 18.81], [4.39, 9.1, 18.81], [2.2, 6.72, 19.28], [0.0, 1.11, 19.28], [4.39, 2.83, 21.14], [2.2, 8.44, 21.14], [4.39, 6.07, 21.61], [2.2, 0.45, 21.61], [0.0, 9.3, 22.07], [2.2, 3.69, 22.07], [2.21, 5.44, 23.92], [0.02, 10.97, 23.92], [2.24, 8.63, 24.52], [4.39, 3.05, 24.39], [2.23, 0.65, 24.77], [0.04, 6.35, 24.98], [0.13, 7.76, 27.28], [2.13, 2.43, 26.5], [0.11, 11.21, 27.05], [2.24, 5.39, 27.06], [4.28, 3.0, 27.75], [2.38, 9.05, 27.9], [1.68, 0.56, 40.75], [3.88, 1.96, 40.75], [3.88, 10.38, 40.75], [1.68, 3.36, 40.75], [3.23, 3.36, 38.6], [1.04, 10.38, 38.6], [1.04, 1.96, 38.6], [3.23, 0.56, 38.6], [0.39, 0.56, 36.46], [2.59, 1.96, 36.46], [2.59, 10.38, 36.46], [0.39, 3.36, 36.46], [2.0, 3.37, 34.32], [4.19, 10.37, 34.29], [4.19, 1.95, 34.33], [1.99, 0.55, 34.31], [3.58, 0.54, 32.15], [1.38, 1.96, 32.2], [1.38, 10.36, 32.15], [3.6, 3.35, 32.2], [0.92, 3.42, 30.11], [2.98, 10.43, 29.91], [3.02, 1.98, 29.94], [0.82, 0.6, 30.05], [1.68, 6.17, 40.75], [3.88, 7.57, 40.75], [3.88, 4.77, 40.75], [1.68, 8.98, 40.75], [3.23, 8.98, 38.6], [1.04, 4.77, 38.6], [1.04, 7.57, 38.6], [3.23, 6.17, 38.6], [0.39, 6.17, 36.46], [2.59, 7.57, 36.46], [2.59, 4.77, 36.46], [0.39, 8.98, 36.46], [2.0, 8.97, 34.28], [4.19, 4.78, 34.32], [4.2, 7.59, 34.28], [2.0, 6.19, 34.3], [3.62, 6.2, 32.11], [1.4, 7.58, 32.11], [1.41, 4.79, 32.2], [3.59, 8.97, 32.08], [0.82, 8.98, 29.86], [3.11, 4.72, 30.02], [3.03, 7.53, 29.81], [0.86, 6.14, 29.9]], "largest_force_eV_per_A": 0.047}, "notes_on_the_results": {"warnings": ["The Fermi level has reached r²SCAN's own valence band, whose carriers hold it back, so the barriers are less sure. The edges are read just behind the relaxed atoms."]}, "run_times": ["structure search with the learned potential PET-MAD and D3 (96 atoms): 203 s on 16 vCPUs (AMD EPYC).", "r²SCAN+rVV10 potentials and edges of a bulk crystal in our DFT code (6 atoms): 4 s on 16 vCPUs (AMD EPYC).", "HSE06 band edges of a bulk crystal in our DFT code (6 atoms): 20 s on 16 vCPUs (Intel Xeon).", "r²SCAN+rVV10 relaxation of a slab in our DFT code, 3 runs (48 to 96 atoms): 58 to 1,295 s each on 16 vCPUs (AMD EPYC, Intel Xeon).", "r²SCAN+rVV10 single point of a slab in our DFT code (96 atoms): 524 s on 60 vCPUs (Intel Xeon).", "r²SCAN+rVV10 single point of a slab in our DFT code, 2 runs (48 atoms): 83 to 84 s each on 16 vCPUs (AMD EPYC)."]}